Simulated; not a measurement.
{"series": "Core-level shifts of the host's atoms around a guest on a site of In next to W on a site of In in bixbyite In₂O₃", "what_changes": "the guest and the charge, and with them at times the shape or the kind of site", "about": "These values are gathered from the members' own records, and the series may have further members that aren't given here. A pair of members is compared in the methods that have both. The methods disagree on it if two put it in opposite orders, each by more than any stated margin, and it's otherwise too close to tell if one is within that margin. Signs are counted likewise. A percentage is null where the mean size is within the margin. Agreement between methods doesn't show that they're right.", "quantities": [{"quantity": "the O 1s shift of any O that is bonded to H, or else of the defect's own O, or else of the one whose bonds it changes most, or if our count of bonds finds none, of the one within 5.5 Å that has the largest initial-state shift, against its own site in the perfect crystal (or, if it's on none, the mean of the sites), in eV", "methods_and_checks": ["Each is a ΔSCF shift in VASP, with a whole core hole, on r²SCAN's structure in a cell of 160 sites, and is positive for a higher binding energy. A small v is a vacancy. This method missed its lab check: r²SCAN's shifts of hosts' atoms were a mean 56% off those measured for the same bonds at surfaces, at interfaces and in films, mostly too large at charged defects and too small at neutral ones, and its shifts of guests were 89% off. That of Si–H in silicon had the wrong sign, and no metal's line was checked."], "members": [{"member": "Al_In–W_In(+3)", "note": "The O is on or near a site of its own, 2.0 Å from the nearest part of the defect, and has 1 Al at 2.00 Å, 1 W at 2.09 Å, 2 In at 2.33 to 2.40 Å and 1 O at 2.55 Å. The site of In that holds Al is of kind 2 of 2, which has 6 O at 2.13 to 2.23 Å in the perfect crystal. The site of In that holds W is of kind 2 of 2, which has 6 O at 2.13 to 2.23 Å in the perfect crystal.", "r²SCAN": 1.36, "HSE06": 1.4, "PBEsol": 1.26}, {"member": "Ga_In–W_In(+3)", "note": "The O is on or near a site of its own, 2.1 Å from the nearest part of the defect, and has 1 Ga at 2.05 Å, 1 W at 2.10 Å, 2 In at 2.30 to 2.35 Å and 1 O at 2.56 Å. The site of In that holds Ga is of kind 2 of 2, which has 6 O at 2.13 to 2.23 Å in the perfect crystal. The site of In that holds W is of kind 2 of 2, which has 6 O at 2.13 to 2.23 Å in the perfect crystal.", "r²SCAN": 1.41, "HSE06": 1.46, "PBEsol": 1.32}, {"member": "Mg_In–W_In(+2)", "note": "The O is on or near a site of its own, 1.9 Å from the nearest part of the defect, and has 1 W at 1.85 Å and 2 In at 2.29 to 2.42 Å. The site of In that holds Mg is of kind 1 of 2, which has 6 O at 2.18 Å in the perfect crystal. The site of In that holds W is of kind 2 of 2, which has 6 O at 2.13 to 2.23 Å in the perfect crystal.", "r²SCAN": 1.58, "HSE06": 1.64, "PBEsol": 1.45}], "agreement": {"margin": 0.1, "all methods": {"on_each_member's_sign": {"agree": 3, "disagree": 0}, "on_each_pair's_order": {"agree": 2, "disagree": 0, "too_close_to_tell": 1}}, "HSE06 against r²SCAN": {"on_each_member's_sign": {"agree": 3, "disagree": 0}, "on_each_pair's_order": {"agree": 2, "disagree": 0, "too_close_to_tell": 1}, "mean_difference": 0.05, "mean_absolute_difference_as_percent_of_the_mean_size": 3.4, "mean_absolute_difference_in_changes_between_members_as_percent_of_their_mean_size": 9.1}, "PBEsol against r²SCAN": {"on_each_member's_sign": {"agree": 3, "disagree": 0}, "on_each_pair's_order": {"agree": 2, "disagree": 0, "too_close_to_tell": 1}, "mean_difference": -0.107, "mean_absolute_difference_as_percent_of_the_mean_size": 7.4, "mean_absolute_difference_in_changes_between_members_as_percent_of_their_mean_size": 18.2}}}]}